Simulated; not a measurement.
{"property": "structure and energy of a dislocation's core", "host": "GaAs", "host_structure": "zinc-blende", "dislocation": "Frank partial of vacancy type", "burgers_vector": "1/3⟨111⟩, 3.27 Å long", "line": "⟨110⟩", "fault_plane": "{111}", "form": "Ga core: a bonding that the learned potential proposed, split or spread over 8 Å; As core: a bonding that the learned potential proposed, split or spread over 10 Å", "series": "The Frank partial of vacancy type by host and by form, and the dislocations of GaAs.", "cell": "A periodic cell of 308 atoms, 8.0 Å long along the line, has two straight dislocations of opposite sign, joined by a ribbon of intrinsic stacking fault. Each lies 18 Å from the nearest other, and the cell was strained to cancel its mean stress, except along the line. The two cores are chemically unlike, and can carry opposite charges, which shifts each one's electrostatic potential.", "method": "Plane-wave PAW DFT, at 0 K, with no vibrations or spin–orbit coupling. Every run has a cutoff of 330 eV (the middle of its fade, and below the program's default for many elements), with the DFT code's larger frozen core for As, and Gaussian smearing of 0.01 eV. r²SCAN relaxed the structures, at its own lattice. The values in HSE06 and a dielectric-dependent r²SCAN hybrid (8.6% exact exchange, which is 1/ε∞ in r²SCAN) are single points on those. Each supercell's energy follows the DFT code's search for lower electronic states, magnetic ones included. Forces are under 0.005 eV/Å on a 1×1×2 k-mesh that is shifted by a quarter step. The final energies and bands are on Γ-centred meshes, of 1×1×6 in r²SCAN, and 1×1×4 in HSE06 and the dielectric-dependent r²SCAN hybrid.", "search": "Classical potentials, fitted to other crystals of this sort or to this one, relaxed 7346 starts from elasticity, some after heating. DFT relaxed 3 of their low or well-known forms. The learned potential PET-MAD then relaxed 480 random leaps from the lowest, and DFT relaxed 3 of its other forms. Only neutral, stoichiometric cells of this period were tried.", "definition": "Energies are for each Å of one dislocation, as the mean of the two. The excess is over the same atoms in the perfect crystal, and depends on this cell. The core's energy is that less the array's anisotropic elastic energy and the fault's, such that a lone dipole of width d along x has 2 E_core + 2 K ln(d/b) + γd. So it depends on the choice of b as the core's radius. The excess volume is the cell's over the crystal's for the same atoms, at the crystal's length along the line. Forms are compared by the core's energy, with r²SCAN's elastic and fault energies in every method.", "known_errors": "This kind of calculation missed its check against measurements. Only 4 of 11 HSE06 level depths were within a factor of 1.5 (median error 61%), and those of partials in CdTe, ZnSe and GaN, which charge each other in these cells, were 680–850% too deep. r²SCAN matched 9 of 11 imaged forms, no better than guessing, missing AlN's edge and GaN's mixed core. Two spacings in CdTe were 1% and 11% too wide. Energies and bond lengths are unchecked. For the lowest forms of 12 partials and Lomer dislocations, a cell with 1.8 times the atoms changed the core's energy by 0.005 eV/Å (2%) on average, and the array's HSE06 gap by 0.05 eV (5%). Split and metallic cores can change several times as much. In 19 random cases, twice as many leaps from another seed found a lower form twice, by up to 0.015 eV/Å (4%), and once missed the first search's, by 0.07 eV/Å (12%). In 58 tests of r²SCAN, PBEsol and RPBE on small cells, these settings gave forces within 0.5% of those at 600 eV with the default cores.", "doubts": ["Some of these results are doubtful; see the notes after them."], "excess_energy_eV_per_ang": {"r²SCAN": 0.882, "HSE06": 0.875, "dielectric-dependent r²SCAN hybrid": 0.912}, "agreement": "They span 0.037 eV/Å, or 4% of their mean size.", "in_r²SCAN": {"core_energy_eV_per_ang": 0.638, "elastic_energy_eV_per_ang": 0.204, "prefactor_K_eV_per_ang": 0.342, "fault_energy_mJ_per_m2": 53, "excess_volume_ang3_per_ang": 2.8, "crystal": {"lattice_ang": {"a": 5.669}, "stiffness_GPa": {"C11": 117, "C12": 50, "C44": 60}}}, "forms": {"energy_over_r²SCAN's_lowest_form_eV_per_ang": {"Ga core: a bonding that the learned potential proposed, split or spread over 8 Å; As core: a bonding that the learned potential proposed, split or spread over 10 Å": {"r²SCAN": 0.0, "HSE06": 0.0, "dielectric-dependent r²SCAN hybrid": 0.0}, "5/7 ring, with every atom fourfold (rings as seen along the line)": {"r²SCAN": 0.202, "HSE06": 0.224, "dielectric-dependent r²SCAN hybrid": 0.217}}, "agreement": "No method puts another form more than 0.005 eV/Å below r²SCAN's lowest."}, "Kohn_Sham_levels": {"about": "In eV above the perfect crystal's valence edge, as the potential at the atoms farthest from the cores places it, and at the mesh's k-points. They include the shifts from the array's strain and its fault. Where has_gap is false, bands overlap or are partly filled. bands has up to four filled and four empty ones that reach into the gap (in a magnetic cell each is one spin's), each as its lowest and highest level, its filling, and at its end nearest mid-gap its shares within 2.3 bonds of the Ga core and the As core (where an even spread gives 0.11).", "r²SCAN": {"crystal's_gap": 0.96, "highest_filled_level": 0.08, "lowest_empty_level": 0.85, "has_gap": true}, "HSE06": {"crystal's_gap": 1.36, "highest_filled_level": 0.1, "lowest_empty_level": 1.22, "has_gap": true, "bands": [[-0.1, 0.1, 1.0, 0.08, 0.09], [1.22, 1.51, 0.0, 0.13, 0.16]]}, "dielectric-dependent r²SCAN hybrid": {"crystal's_gap": 1.37, "highest_filled_level": 0.09, "lowest_empty_level": 1.23, "has_gap": true}}, "structure_in_r²SCAN": {"about": "z is along the line, and y normal to {111}. The atoms nearest to a core are given as element, x, y and z in Å from its middle, and Löwdin charge in e (less the cell's mean). Atoms count as bonded within 1.2 times the crystal's bond, and like ones that share no unlike neighbour within 1.22 times their covalent radii's sum and 1.4 bonds (1.5 if both lack a neighbour). A core is named after the element of most of its oddly bonded atoms.", "cell_ang": [[21.32, -21.28, -1.89], [20.06, 21.28, 1.94], [0.0, 0.0, 8.02]], "Ga core": {"period_ang": 8.02, "in_8.02_ang_of_line": {"rings_of_3_4_5_or_7_atoms": {"4": 2, "5": 7, "7": 6}, "atoms_without_their_four_usual_neighbours": {"As bonded to 5 Ga": 2, "Ga bonded to 3 As and 1 Ga": 6}}, "shortest_and_longest_bonds_ang": {"Ga–As": [2.38, 2.72], "Ga–Ga": [2.4, 2.47]}, "least_and_greatest_bond_angle_deg": [75, 157], "least_and_greatest_Voronoi_volume_percent_over_the_crystal's": [-7.1, 14.7], "electron's_potential_energy_around_it_over_the_far_atoms'_eV": 0.07, "atoms": ["Ga 0.78 -0.27 3.96 0.12", "Ga 0.78 -0.27 7.99 0.12", "As -1.02 -0.52 5.99 -0.12", "As -1.03 -0.53 1.97 -0.12", "Ga -2.39 0.20 3.99 0.10", "Ga -2.40 0.21 7.98 0.10", "As 1.77 1.93 7.98 -0.08", "As 1.77 1.93 3.98 -0.08", "Ga 1.79 -2.45 3.99 -0.02", "Ga 1.79 -2.45 8.00 -0.02", "Ga -1.35 -2.95 5.99 0.06", "Ga -1.35 -2.96 1.97 0.06", "Ga -0.15 3.26 4.74 -0.02", "Ga -0.15 3.26 7.22 -0.02", "As -2.36 2.58 3.99 -0.07", "As -2.36 2.59 7.98 -0.07", "As -0.26 -3.75 3.98 -0.07", "As -0.25 -3.78 7.98 -0.07", "Ga 3.17 2.30 5.98 0.10", "Ga 3.11 2.42 1.97 0.10", "As 3.13 -2.84 5.99 -0.07", "As 3.13 -2.84 1.98 -0.07"]}, "As core": {"period_ang": 8.02, "in_8.02_ang_of_line": {"rings_of_3_4_5_or_7_atoms": {"5": 7, "7": 7}, "atoms_without_their_four_usual_neighbours": {"As bonded to 1 As and 2 Ga": 1, "As bonded to 1 As and 3 Ga": 5, "As bonded to 3 Ga": 1}}, "shortest_and_longest_bonds_ang": {"Ga–As": [2.4, 2.64], "As–As": [2.52, 2.53]}, "least_and_greatest_bond_angle_deg": [88, 135], "least_and_greatest_Voronoi_volume_percent_over_the_crystal's": [-6.0, 16.5], "electron's_potential_energy_around_it_over_the_far_atoms'_eV": -0.03, "atoms": ["Ga -0.42 0.34 4.25 0.05", "As 0.66 0.68 6.38 -0.15", "As 1.15 -1.02 0.87 -0.07", "Ga -0.72 1.60 0.14 0.10", "As 1.30 -1.25 3.39 -0.02", "As 0.12 1.99 2.54 0.02", "As -2.86 0.07 0.03 -0.09", "As -2.90 -0.14 4.05 -0.08", "Ga 2.45 2.32 6.07 0.06", "Ga 3.51 -0.64 0.22 0.06", "Ga 2.55 2.51 2.13 0.06", "Ga 1.25 -3.35 0.10 0.06", "Ga 3.59 -0.64 4.03 0.06", "Ga 1.26 -3.54 4.13 0.05", "Ga -3.12 -2.55 7.96 0.09", "As 3.66 1.77 0.10 -0.07", "As -1.07 -3.94 7.34 0.01", "As 3.72 1.75 4.09 -0.07", "As -1.10 -3.98 4.82 0.00", "Ga -3.20 -2.64 4.15 0.09", "Ga -4.07 0.85 6.02 0.09", "Ga -4.07 0.85 2.02 0.09", "As -0.60 4.13 3.66 -0.01", "As -0.75 4.11 7.84 -0.09"]}}, "notes_on_the_results": {"doubts": ["A core is split or spread over 10 Å, so its parts lie nearer to the other dislocation than its middle does, and its energy depends on this cell more than a compact one's."]}, "run_times": ["r²SCAN relaxations of a clean dipole's atoms and cell, in the DFT code, 4 runs (308 to 312 atoms): 44 to 68 s each on one H200.", "r²SCAN single point of a clean dipole, with a search for lower electronic states, in the DFT code (308 atoms): 30 s on one H200.", "HSE06 single point of a clean dipole, with a search for lower electronic states, in the DFT code (308 atoms): 44 s on one H200.", "dielectric-dependent r²SCAN hybrid single point of a clean dipole, with a search for lower electronic states, in the DFT code (308 atoms): 60 s on one H200.", "r²SCAN relaxations of the stacking fault alone, in the DFT code (12 atoms): 87 s on 8 vCPUs (AMD EPYC).", "a search for other forms of the cores, with the learned potential PET-MAD, 3 runs (308 to 312 atoms): 533 to 562 s each on 16 vCPUs (AMD EPYC).", "r²SCAN single point of the perfect supercell, with a search for lower electronic states, in the DFT code (336 atoms): 30 s on one H200.", "HSE06 single point of the perfect supercell, with a search for lower electronic states, in the DFT code (336 atoms): 40 s on one H200.", "dielectric-dependent r²SCAN hybrid single point of the perfect supercell, with a search for lower electronic states, in the DFT code (336 atoms): 56 s on one H100.", "r²SCAN relaxations of a clean dipole's atoms and cell, in the DFT code (308 atoms): 60 s on one H100."]}